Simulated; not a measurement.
{"title": "Diffusion of P through NiAl, as an interstitial", "series": ["Light impurities in NiAl, between the sites", "P in intermetallic compounds, between the sites"], "method": "Plane-wave PAW DFT in VASP 6.6.1, in a neutral periodic cell of the ideal crystal, of fixed size, with no spin–orbit coupling. The supercells have no spin, though PBEsol tested the guest's main structures for a moment. The learned potentials PET-OMat-S 1.0 and PET-MAD-S 1.6 proposed structures and shaped the optimiser's steps, and give none of the values. r²SCAN relaxed them with quicker settings: a coarse 2×2×2 k-mesh, a smearing of 0.2 eV, a cutoff of 400 eV, and softer PAW datasets, some with fewer semicore shells. Those also gave the guest's force constants, by central differences with the host held still. Its final energies are single points at 500 eV, with the recommended or harder datasets, on a 5×5×5 mesh in the coarse mesh's density (Harris's energy), extrapolated from a smearing of 0.1 eV to none. For those each structure was given any symmetry that it had within 0.1 Å, and stretched to those datasets' lattice, which was relaxed at 800 eV. r²SCAN+rVV10, PBEsol and RPBE gave single points at those structures on the coarse mesh, stretched to each one's own lattice (for r²SCAN+rVV10 only to first order, by the pressure), and take r²SCAN's correction for the mesh and its force constants. Each relaxed its own gases and elements.", "search": "Between them the potentials found 9 forms and tried 129 paths. r²SCAN's runs on those that could matter numbered 9 for single points, 2 for relaxations and 2 for searches for saddles. Each new saddle that converged was followed down to its ends. Twenty random cases were searched again, harder and from another seed but with the same potentials. They gave no path that was over 0.02 eV (1%) lower. The guest may push out a host atom that stays near, but the crystal has no other defect. In a real film, grain boundaries are often much faster than the lattice.", "definitions": "A migration barrier is the highest saddle of the lowest path found on which the guest can travel without end in those directions, over its lowest form. Directions are on the conventional cell's three axes. The diffusivity is a lone interstitial's, from harmonic transition-state theory for each hop found, summed over the crystal's network of them. It counts only the guest's own vibrations, and leaves out the host's, tunnelling, recrossing, expansion, melting and changes of phase. The theory fails where a barrier is under a few kT, and an error of 0.1 eV is 0.75 decades at 400 °C. The activation energy and D₀ are those of the tangent to ln D against 1/kT. The permeability is the interstitials' steady flux times a film's thickness, with 1 bar of each named gas on one side and no guest on the other. It assumes a dilute solution, surfaces in equilibrium with the gases, and that no compound of the guest forms, so under a reactive gas it's only a coefficient, to be scaled down to the guest's real activity. A relaxation volume is the defect's swelling of the crystal at a fixed shape: the rise in the cell's pressure times its volume, over the bulk modulus for an even scaling of the perfect crystal. A free crystal's can differ much where the crystal is anisotropic or its atoms shift under pressure, and a small one even in sign. The strain energy is roughly what the even swelling would release, and hasn't been taken off.", "known_errors": "We found no sound measurement for this sort of guest and host, so these values are unchecked. In tests, a still finer mesh moved barriers by up to 0.04 eV (3%) in eight cases, harder datasets at 600 eV by up to 0.01 eV (1%) in six, and a self-consistent density by as much in five. The fine mesh's own correction can be 0.2 eV (about 10%), so the path that the coarse one chose may not be quite the lowest. The cell's size wasn't tested. Relaxation volumes come from the coarse mesh, and were up to 12% off for five interstitials, and probably about 20% for copper's vacancy, though one doubtful test gave 50%. A hop that seemed to lie well under the highest had only one single point, which can miss its top.", "host": {"name": "NiAl", "structure": "CsCl type", "space_group": "Pm-3m (221)", "r²SCAN lattice constants, Å": [2.862, 2.862, 2.862], "r²SCAN bulk modulus, under a uniform stretch with no relaxation, GPa": 180, "supercell": "108 sites, about 12 Å or more from their images", "formation energy, eV per atom": {"r²SCAN": -0.69, "r²SCAN+rVV10": -0.69, "PBEsol": -0.68, "RPBE": -0.64}, "r²SCAN mean Bader charges, e": {"Ni": -1.88, "Al": 1.88}}, "traps": "In r²SCAN, the Al vacancy binds this guest by 5.42 eV. That vacancy isn't a plain one: when alone a host atom takes another element's site. In r²SCAN, the Ni vacancy binds this guest by 3.16 eV. With vacancies in equilibrium, r²SCAN has at most about 10^-23 of the guests as interstitials at 400 °C. So a measured diffusivity would be that much lower, unless the guest moves faster with vacancies, which wasn't calculated. Such traps lower the effective diffusivity, but not the steady permeation by interstitials.", "values": {"migration barrier in all three dimensions, eV": {"static": {"r²SCAN": 0.17, "r²SCAN+rVV10": 0.17, "PBEsol": 0.21, "RPBE": 0.22}, "with zero-point energies": {"r²SCAN": 0.16, "r²SCAN+rVV10": 0.15, "PBEsol": 0.19, "RPBE": 0.2}}, "agreement": "r²SCAN, r²SCAN+rVV10, PBEsol and RPBE put the lowest static barrier from 0.17 to 0.22 eV, a spread of 29% of r²SCAN's value.", "diffusivity": {"log₁₀ D, with D in m²/s": {"100 °C": {"r²SCAN": -9.5, "r²SCAN+rVV10": -9.4, "PBEsol": -9.9, "RPBE": -10.1}, "400 °C": {"r²SCAN": -8.6, "r²SCAN+rVV10": -8.5, "PBEsol": -8.7, "RPBE": -8.8}, "800 °C": {"r²SCAN": -8.2, "r²SCAN+rVV10": -8.2, "PBEsol": -8.3, "RPBE": -8.3}}, "activation energy at 400 °C, eV": {"r²SCAN": 0.15, "r²SCAN+rVV10": 0.14, "PBEsol": 0.18, "RPBE": 0.19}, "log₁₀ D₀ at 400 °C, with D₀ in m²/s": {"r²SCAN": -7.5, "r²SCAN+rVV10": -7.5, "PBEsol": -7.4, "RPBE": -7.4}}, "log₁₀ of the permeability, in atoms m⁻¹ s⁻¹": {"under P₂": {"100 °C": {"r²SCAN": -30.0, "r²SCAN+rVV10": -28.2, "PBEsol": -21.9, "RPBE": -26.6}, "400 °C": {"r²SCAN": -8.7, "r²SCAN+rVV10": -7.7, "PBEsol": -4.2, "RPBE": -6.8}, "800 °C": {"r²SCAN": 1.1, "r²SCAN+rVV10": 1.7, "PBEsol": 3.9, "RPBE": 2.3}}, "under PH₃ and H₂": {"100 °C": {"r²SCAN": -36.3, "r²SCAN+rVV10": -34.5, "PBEsol": -29.6, "RPBE": -30.8}, "400 °C": {"r²SCAN": -9.8, "r²SCAN+rVV10": -8.8, "PBEsol": -6.1, "RPBE": -6.7}, "800 °C": {"r²SCAN": 2.5, "r²SCAN+rVV10": 3.2, "PBEsol": 4.9, "RPBE": 4.5}}}}, "the lowest form, in r²SCAN": {"form": "The guest lies 1.54 Å from the nearest site, which is one of Al.", "guest's nearest atoms' distances, Å": {"Ni": [2.07, 2.07, 2.33, 2.33], "Al": [2.15, 2.15, 2.65, 2.65]}, "guest's Bader charge, e": -1.55, "guest's Bader volume, Å³": 16.5, "quanta of the guest's vibrations, meV": [43, 51, 57], "relaxation volume, Å³": 23.2, "strain energy of the fixed cell, eV": 0.24, "atoms around the guest (x y z from it, Å)": "Ni 1.02 -1.81 0.00; Ni 1.02 1.81 0.00; Al -0.78 0.00 2.01; Al -0.78 0.00 -2.01; Ni -1.91 1.34 0.00; Ni -1.91 -1.34 0.00; Al 2.23 0.00 -1.43; Al 2.23 0.00 1.43; Al -0.58 -2.88 -1.49; Al -0.58 -2.88 1.49; Al -0.58 2.88 -1.49; Al -0.58 2.88 1.49; Ni 0.89 1.45 2.97; Ni 0.89 -1.45 2.97; Ni 0.89 1.45 -2.97; Ni 0.89 -1.45 -2.97"}, "the highest saddle for travel in all three dimensions, in r²SCAN": {"on a hop in which": "the guest moves 1.22 Å", "form": "The guest lies 1.17 Å from the nearest site, which is one of Al. Site with no atom of its own within 0.7 Å: Al (1.2 Å from the guest). An atom of Al (2.1 Å from the guest) lies off the sites, or shares one.", "guest's nearest atoms' distances, Å": {"Ni": [2.05, 2.05, 2.59, 2.59, 2.59, 2.59], "Al": [2.13, 2.39, 2.39]}, "guest's Bader charge, e": -1.48, "guest's Bader volume, Å³": 16.3, "quanta of the guest's vibrations across the path, meV": [52, 58], "relaxation volume, Å³": 22.5, "strain energy of the fixed cell, eV": 0.22, "atoms around the guest (x y z from it, Å)": "Ni 0.71 -1.79 -0.71; Ni 0.71 1.79 -0.71; Al -1.50 0.00 1.50; Al -0.82 0.00 -2.24; Al 2.24 0.00 0.82; Ni -2.15 1.34 -0.55; Ni 0.55 1.34 2.15; Ni -2.15 -1.34 -0.55; Ni 0.55 -1.34 2.15; Al 2.03 0.00 -2.03; Al -0.85 -2.92 0.85; Al -0.85 2.92 0.85"}, "path": {"about": "These hops can be repeated without end, with any steps between forms that differ by under 0.35 Å, which are taken to have no barrier and aren't listed. Energies here are r²SCAN's with the quicker settings, which can be 0.1 eV or more off, over form A, which is the lowest. A form with no energy wasn't fully relaxed in DFT, and its shape may be a learned potential's.", "forms": {"A": {"energy, eV": 0.0, "form": "The guest lies 1.54 Å from the nearest site, which is one of Al.", "guest's nearest atoms' distances, Å": {"Ni": [2.07, 2.07, 2.33, 2.33], "Al": [2.15, 2.15, 2.65, 2.65]}}, "B": {"energy, eV": -0.01, "form": "The guest lies 1.41 Å from the nearest site, which is one of Ni.", "guest's nearest atoms' distances, Å": {"Ni": [2.03, 2.2, 2.2, 2.5], "Al": [2.16, 2.16]}}}, "hops": [{"from": "B", "to": "A", "in which": "the guest moves 0.45 Å", "top, eV": 0.0}, {"from": "A", "to": "A", "in which": "the guest moves 1.22 Å", "top, eV": 0.19}, {"from": "A", "to": "B", "in which": "the guest moves 0.45 Å", "top, eV": 0.0}]}, "run_times": ["a perfect crystal, relaxed in r²SCAN in VASP, 4 runs (1 to 2 atoms): 49 to 99 s each on 32 vCPUs (AMD EPYC).", "a perfect crystal, relaxed in PBEsol in VASP, 3 runs (1 to 2 atoms): 27 to 43 s each on 32 vCPUs (AMD EPYC, Intel Xeon).", "a perfect crystal, relaxed in RPBE in VASP, 3 runs (1 to 2 atoms): 27 to 74 s each on 32 vCPUs (AMD EPYC, Intel Xeon).", "a perfect crystal, relaxed in r²SCAN+rVV10 in VASP, 3 runs (1 to 2 atoms): 52 to 110 s each on 32 vCPUs (AMD EPYC, Intel Xeon).", "a reference gas, relaxed in r²SCAN in VASP, with its vibrations, 3 runs (2 to 4 atoms): 186 to 377 s each on 16 vCPUs (AMD EPYC).", "a reference gas, relaxed in PBEsol in VASP, with its vibrations, 3 runs (2 to 4 atoms): 65 to 195 s each on 16 vCPUs (AMD EPYC, Intel Xeon).", "a reference gas, relaxed in RPBE in VASP, with its vibrations, 3 runs (2 to 4 atoms): 90 to 153 s each on 16 vCPUs (AMD EPYC).", "a reference gas, relaxed in r²SCAN+rVV10 in VASP, with its vibrations, 3 runs (2 to 4 atoms): 446 to 859 s each on 16 vCPUs (AMD EPYC).", "single points in r²SCAN and r²SCAN+rVV10 in VASP, with Bader charges by critic2, and r²SCAN's levels on the fine mesh, 5 runs (108 to 109 atoms): 1,374 to 3,686 s each on 32 vCPUs (AMD EPYC, Intel Xeon).", "a PBEsol single point in VASP, on the coarse mesh, 5 runs (108 to 109 atoms): 496 to 874 s each on 16 vCPUs (AMD EPYC, Intel Xeon).", "a RPBE single point in VASP, on the coarse mesh, 5 runs (108 to 109 atoms): 617 to 905 s each on 16 vCPUs (AMD EPYC, Intel Xeon).", "a search for forms and paths with the learned potential PET-OMat-S 1.0, which only proposes structures (109 atoms): 652 s on 8 vCPUs (AMD EPYC).", "a search for forms and paths with the learned potential PET-MAD-S 1.6, which only proposes structures (109 atoms): 2,093 s on 8 vCPUs (AMD EPYC).", "the choice of the next runs, with any further paths from the learned potential PET-OMat-S 1.0, 4 runs: 1 to 2 s each on 4 vCPUs (AMD EPYC, Intel Xeon).", "a r²SCAN single point in VASP, to screen a proposed structure, 9 runs (109 atoms): 491 to 847 s each on 16 vCPUs (AMD EPYC, Intel Xeon).", "a r²SCAN relaxation in VASP, with the guest's force constants, 2 runs (109 atoms): 1,677 to 1,824 s each on 32 vCPUs (AMD EPYC).", "a r²SCAN search for a saddle in VASP, with the guest's force constants and a descent to its ends, 2 runs (109 atoms): 2,961 to 3,582 s each on 32 vCPUs (AMD EPYC, Intel Xeon).", "PBEsol single points in VASP, with and without spin, 2 runs (109 atoms): 1,440 to 1,532 s each on 16 vCPUs (AMD EPYC)."]}